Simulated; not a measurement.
{"series": "Wet etching of Si(OSiH₃)(OH)₂–OSiH₃ by OH⁻", "what_changes": "the number of explicit waters", "about": "These values are gathered from the members' own records, and the series may have further members that aren't given here. A pair of members is compared in the methods that have both. The methods disagree on it if two put it in opposite orders, each by more than any stated margin, and it's otherwise too close to tell if one is within that margin. Signs are counted likewise. A percentage is null where the mean size is within the margin. Agreement between methods doesn't show that they're right.", "quantities": [{"quantity": "the free-energy barrier at 25 °C, in kJ/mol, as the largest rise from the separate reactants, their complex or an intermediate", "methods_and_checks": ["Each cluster is a free molecule, whose name gives the bond that breaks after a dash, or as atoms 1 and 2 of its SMILES, and one step's rate isn't a film's etch rate. The functionals' values are def2-TZVPD single points by PySCF 2.15.1, in SMD water unless another continuum is named, on B3LYP-D4's structures, which a learned potential proposed, and with B3LYP-D4's vibrations. Any CCSD(T) is Psi4 1.11's DLPNO, with MP2's correction to the basis limit and ωB97M-V's solvation. The separate reactants are the cluster alone, and the etchant with its waters, each at 1 mol/L but for water, which is pure. Every method's barrier is along the path whose top is the lowest found by ωB97M-V, though it may start from a minimum beside that path, and every method's highest free energy is on that same path, which needn't be the lowest by the other methods. These calculations missed their check against measurements. ωB97M-V's barriers are 13 kJ/mol (17%) off on average for molecules in water, and order 49 of 53 clearly different pairs rightly, but its differences are about as far off as the measured ones are large. Against films' etch rates it's 27 kJ/mol (30%) off for Si, Ge and their compounds, and 44 (54%) too low for metals' oxides. It orders only 24 of 35 clear pairs of films rightly, and wrongly makes nitride faster than silica in dilute HF, and Ge slower than Si in H₂O₂.", {"for": ["no further water molecules", "1 further water molecule"], "about": "The continuum alone hydrates a small ion too weakly, so with few waters the separate reactants lie too high, by tens of kJ/mol where there are none, and the levels above them are too low. The barrier can still be much higher, with so little water to carry a proton or hydrate the group that leaves."}, "Water's own path also runs in such a bath, so a barrier above water's doesn't mean that this etchant slows the step."], "members": [{"member": "no further water molecules", "note": "Associative.", "ωB97M-V": 55.9, "PBE0-D3(BJ)": 62.7, "r²SCAN-D4": 58.6, "LC-ωPBE-D3(BJ)": 61.3, "CCSD(T)": 60.7, "ωB97M-V in C-PCM": 49.8}, {"member": "1 further water molecule", "note": "Associative.", "ωB97M-V": 51.6, "PBE0-D3(BJ)": 57.3, "r²SCAN-D4": 52.8, "LC-ωPBE-D3(BJ)": 54.1, "CCSD(T)": 56.5, "ωB97M-V in C-PCM": 46.6}, {"member": "2 further water molecules", "note": "Associative.", "ωB97M-V": 53.5, "PBE0-D3(BJ)": 61.4, "r²SCAN-D4": 54.7, "LC-ωPBE-D3(BJ)": 57.6, "CCSD(T)": 58.1, "ωB97M-V in C-PCM": 50.1}, {"member": "3 further water molecules", "note": "Associative.", "ωB97M-V": 53.6, "PBE0-D3(BJ)": 62.0, "r²SCAN-D4": 54.5, "LC-ωPBE-D3(BJ)": 58.4, "CCSD(T)": 58.4, "ωB97M-V in C-PCM": 51.9}, {"member": "4 further water molecules", "note": "Associative.", "ωB97M-V": 63.6, "PBE0-D3(BJ)": 71.4, "r²SCAN-D4": 65.8, "LC-ωPBE-D3(BJ)": 69.9, "ωB97M-V in C-PCM": 59.8}, {"member": "6 further water molecules", "note": "Associative.", "ωB97M-V": 65.9, "PBE0-D3(BJ)": 71.5, "r²SCAN-D4": 66.9, "LC-ωPBE-D3(BJ)": 68.4, "ωB97M-V in C-PCM": 63.1}], "agreement": {"margin": 4.0, "all methods": {"on_each_member's_sign": {"agree": 6, "disagree": 0}, "on_each_pair's_order": {"agree": 8, "disagree": 0, "too_close_to_tell": 7}}, "PBE0-D3(BJ) against ωB97M-V": {"on_each_member's_sign": {"agree": 6, "disagree": 0}, "on_each_pair's_order": {"agree": 9, "disagree": 0, "too_close_to_tell": 6}, "mean_difference": 7.03, "mean_absolute_difference_as_percent_of_the_mean_size": 12.3, "mean_absolute_difference_in_changes_between_members_as_percent_of_their_mean_size": 20.7}, "r²SCAN-D4 against ωB97M-V": {"on_each_member's_sign": {"agree": 6, "disagree": 0}, "on_each_pair's_order": {"agree": 9, "disagree": 0, "too_close_to_tell": 6}, "mean_difference": 1.53, "mean_absolute_difference_as_percent_of_the_mean_size": 2.7, "mean_absolute_difference_in_changes_between_members_as_percent_of_their_mean_size": 12.1}, "LC-ωPBE-D3(BJ) against ωB97M-V": {"on_each_member's_sign": {"agree": 6, "disagree": 0}, "on_each_pair's_order": {"agree": 9, "disagree": 0, "too_close_to_tell": 6}, "mean_difference": 4.27, "mean_absolute_difference_as_percent_of_the_mean_size": 7.4, "mean_absolute_difference_in_changes_between_members_as_percent_of_their_mean_size": 27.3}, "ωB97M-V in C-PCM against ωB97M-V": {"on_each_member's_sign": {"agree": 6, "disagree": 0}, "on_each_pair's_order": {"agree": 8, "disagree": 0, "too_close_to_tell": 7}, "mean_difference": -3.8, "mean_absolute_difference_as_percent_of_the_mean_size": 6.6, "mean_absolute_difference_in_changes_between_members_as_percent_of_their_mean_size": 27.9}, "CCSD(T) against ωB97M-V": {"on_each_member's_sign": {"agree": 4, "disagree": 0}, "on_each_pair's_order": {"agree": 1, "disagree": 0, "too_close_to_tell": 5}, "mean_difference": 4.78, "mean_absolute_difference_as_percent_of_the_mean_size": 8.9, "mean_absolute_difference_in_changes_between_members_as_percent_of_their_mean_size": null}}}, {"quantity": "the path's highest free energy above the separate reactants at 25 °C, in kJ/mol", "methods_and_checks": ["Each cluster is a free molecule, whose name gives the bond that breaks after a dash, or as atoms 1 and 2 of its SMILES, and one step's rate isn't a film's etch rate. The functionals' values are def2-TZVPD single points by PySCF 2.15.1, in SMD water unless another continuum is named, on B3LYP-D4's structures, which a learned potential proposed, and with B3LYP-D4's vibrations. Any CCSD(T) is Psi4 1.11's DLPNO, with MP2's correction to the basis limit and ωB97M-V's solvation. The separate reactants are the cluster alone, and the etchant with its waters, each at 1 mol/L but for water, which is pure. Every method's barrier is along the path whose top is the lowest found by ωB97M-V, though it may start from a minimum beside that path, and every method's highest free energy is on that same path, which needn't be the lowest by the other methods. These calculations missed their check against measurements. ωB97M-V's barriers are 13 kJ/mol (17%) off on average for molecules in water, and order 49 of 53 clearly different pairs rightly, but its differences are about as far off as the measured ones are large. Against films' etch rates it's 27 kJ/mol (30%) off for Si, Ge and their compounds, and 44 (54%) too low for metals' oxides. It orders only 24 of 35 clear pairs of films rightly, and wrongly makes nitride faster than silica in dilute HF, and Ge slower than Si in H₂O₂.", {"for": ["no further water molecules", "1 further water molecule"], "about": "The continuum alone hydrates a small ion too weakly, so with few waters the separate reactants lie too high, by tens of kJ/mol where there are none, and the levels above them are too low. The barrier can still be much higher, with so little water to carry a proton or hydrate the group that leaves."}, "Water's own path also runs in such a bath, so a barrier above water's doesn't mean that this etchant slows the step."], "members": [{"member": "no further water molecules", "ωB97M-V": 1.3, "PBE0-D3(BJ)": 4.3, "r²SCAN-D4": -3.8, "LC-ωPBE-D3(BJ)": 8.5, "CCSD(T)": 6.7, "ωB97M-V in C-PCM": -23.1}, {"member": "1 further water molecule", "ωB97M-V": 20.0, "PBE0-D3(BJ)": 23.8, "r²SCAN-D4": 15.2, "LC-ωPBE-D3(BJ)": 27.3, "CCSD(T)": 25.6, "ωB97M-V in C-PCM": 2.1}, {"member": "2 further water molecules", "ωB97M-V": 26.6, "PBE0-D3(BJ)": 32.6, "r²SCAN-D4": 23.8, "LC-ωPBE-D3(BJ)": 34.3, "CCSD(T)": 32.1, "ωB97M-V in C-PCM": 18.1}, {"member": "3 further water molecules", "ωB97M-V": 38.5, "PBE0-D3(BJ)": 44.6, "r²SCAN-D4": 33.3, "LC-ωPBE-D3(BJ)": 48.9, "CCSD(T)": 46.1, "ωB97M-V in C-PCM": 34.5}, {"member": "4 further water molecules", "ωB97M-V": 47.3, "PBE0-D3(BJ)": 51.0, "r²SCAN-D4": 44.0, "LC-ωPBE-D3(BJ)": 56.0, "ωB97M-V in C-PCM": 39.5}, {"member": "6 further water molecules", "ωB97M-V": 47.5, "PBE0-D3(BJ)": 49.5, "r²SCAN-D4": 42.5, "LC-ωPBE-D3(BJ)": 56.4, "ωB97M-V in C-PCM": 41.0}], "agreement": {"margin": 4.0, "all methods": {"on_each_member's_sign": {"agree": 4, "disagree": 1, "too_close_to_tell": 1}, "on_each_pair's_order": {"agree": 14, "disagree": 0, "too_close_to_tell": 1}}, "PBE0-D3(BJ) against ωB97M-V": {"on_each_member's_sign": {"agree": 5, "disagree": 0, "too_close_to_tell": 1}, "on_each_pair's_order": {"agree": 14, "disagree": 0, "too_close_to_tell": 1}, "mean_difference": 4.1, "mean_absolute_difference_as_percent_of_the_mean_size": 13.6, "mean_absolute_difference_in_changes_between_members_as_percent_of_their_mean_size": 9.1}, "r²SCAN-D4 against ωB97M-V": {"on_each_member's_sign": {"agree": 5, "disagree": 0, "too_close_to_tell": 1}, "on_each_pair's_order": {"agree": 14, "disagree": 0, "too_close_to_tell": 1}, "mean_difference": -4.37, "mean_absolute_difference_as_percent_of_the_mean_size": 14.5, "mean_absolute_difference_in_changes_between_members_as_percent_of_their_mean_size": 5.4}, "LC-ωPBE-D3(BJ) against ωB97M-V": {"on_each_member's_sign": {"agree": 5, "disagree": 0, "too_close_to_tell": 1}, "on_each_pair's_order": {"agree": 14, "disagree": 0, "too_close_to_tell": 1}, "mean_difference": 8.37, "mean_absolute_difference_as_percent_of_the_mean_size": 27.7, "mean_absolute_difference_in_changes_between_members_as_percent_of_their_mean_size": 6.7}, "ωB97M-V in C-PCM against ωB97M-V": {"on_each_member's_sign": {"agree": 4, "disagree": 0, "too_close_to_tell": 2}, "on_each_pair's_order": {"agree": 14, "disagree": 0, "too_close_to_tell": 1}, "mean_difference": -11.5, "mean_absolute_difference_as_percent_of_the_mean_size": 38.1, "mean_absolute_difference_in_changes_between_members_as_percent_of_their_mean_size": 42.1}, "CCSD(T) against ωB97M-V": {"on_each_member's_sign": {"agree": 3, "disagree": 0, "too_close_to_tell": 1}, "on_each_pair's_order": {"agree": 6, "disagree": 0}, "mean_difference": 6.03, "mean_absolute_difference_as_percent_of_the_mean_size": 27.9, "mean_absolute_difference_in_changes_between_members_as_percent_of_their_mean_size": 5.7}}}]}